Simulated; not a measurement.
{"formula": "LuB6O9(OH)3", "space_group": "R3c", "property": "orbital make-up of the electronic states", "method": {"name": "r²SCAN, with Löwdin's projections of the states", "program": "our DFT code", "known_error": "In our tests on 61 crystals, our DFT code and VASP agreed within 0.05 eV on a centre and 1 point on a share nine times in ten, but another choice of orbitals often changes a share by 10 to 60% of itself, and typically moves a centre by 0.1 eV, or by 0.3 for an early metal's d and 0.7 for a metal's p."}, "notes": ["Our DFT code projects the states on free atoms' orbitals, made orthogonal by Löwdin's method, and our own script averages over energy, so counts and shares are approximate.", "A shell's centre is the mean energy of the middle 80% of its filled states, over all its element's atoms, and its marks are the means around their 10% and 90% points. Its count includes its share of the bonds, so a formally empty shell has one too.", "What a shell has below the lowest energy that is counted, as in the 2s bands of N, O and F, is left out, so its count can be short.", "Energies are from the valence-band top, and states are counted down to −12 eV. A shell may have gaps between its marks, so its centre is a mean and needn't be a level. Weight in a distant band can pull a mark far out, and the centre too.", "The shares of the highest filled and the lowest empty state are means over any states that are degenerate with them. Those within 0.3 eV can differ, since a flatter band nearby can outweigh that state.", "The d shell of Lu is wide enough to take in part of the neighbours' states, so its weight in the filled states can be too high.", "r²SCAN puts Lu's filled 4f levels too high, so their centre is too shallow.", "These states are calculated without spin–orbit coupling, which would split Lu 4f.", "The remaining notes are on the crystal's structure and ground state.", "The gap in r²SCAN is typically 20 to 30% too narrow, by our tests."], "caution": "Some of these results are doubtful; see the notes after them.", "structure": {"cell": {"a": 8.379, "c": 20.381}, "sites": [["Lu", "6a", 0, 0, 0.0004], ["H", "18b", 0.0983, 0.5413, 0.0531], ["B", "18b", 0.0074, 0.2967, 0.5826], ["B", "18b", 0.1006, 0.4207, 0.8], ["O", "18b", 0.0555, 0.2268, 0.9258], ["O", "18b", 0.0856, 0.2218, 0.0814], ["O", "18b", 0.0879, 0.3462, 0.1837], ["O", "18b", 0.1329, 0.3344, 0.3004]], "relaxed_in": "r²SCAN", "starting_structure": "a guess, made by putting other elements into another crystal's structure, and relaxing or resizing it with learned potentials"}, "values": {"filled_shells": {"Lu 5d": {"electrons_per_atom": 1.1, "centre_eV": -2.98, "lower_mark_eV": -6.3, "upper_mark_eV": -1.0}, "Lu 4f": {"electrons_per_atom": 14.0, "centre_eV": -1.41, "lower_mark_eV": -1.8, "upper_mark_eV": -1.1}, "H 1s": {"electrons_per_atom": 0.3, "centre_eV": -6.05, "lower_mark_eV": -7.7, "upper_mark_eV": -3.4}, "B 2p": {"electrons_per_atom": 1.1, "centre_eV": -5.01, "lower_mark_eV": -7.6, "upper_mark_eV": -2.1}, "O 2p": {"electrons_per_atom": 4.9, "centre_eV": -3.02, "lower_mark_eV": -7.2, "upper_mark_eV": -0.4}}, "shares_within_0.3_eV_of_the_valence_band_top_percent": {"O 2p": 96, "Lu 4f": 1, "B 2p": 1, "the rest": 1}, "shares_within_0.3_eV_of_the_conduction_band_bottom_percent": {"B 2p": 17, "H 1s": 11, "O 2p": 6, "Lu 5d": 3, "the rest": 64}, "shares_of_the_highest_filled_state_percent": {"O 2p": 96, "Lu 4f": 2, "the rest": 1}, "shares_of_the_lowest_empty_state_percent": {"H 1s": 13, "B 2p": 12, "O 2p": 4, "Lu 5d": 1, "the rest": 70}}, "ground_state": {"method": "r²SCAN", "program": "our DFT code", "energy_above_hull_meV_per_atom": 0, "magnetic_order": "none"}, "notes_on_the_results": {"notes": ["The rest of the states lies in shells that aren't named, such as most elements' outer s, or in no orbital, as between the atoms. At the conduction-band bottom it is so large that the named shells are a poor description. Most metals' empty p shells aren't projected on, so their neighbours' counts and shares take in part of that weight."]}, "run_times": {"this_property": ["Our DFT code, r²SCAN single point with density of states (44 atoms, 4×4×4 k-mesh, 8×8×8 k-mesh for the density of states): 1.8 min on 16 vCPUs (Intel Xeon)."]}}